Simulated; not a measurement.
{"series": "Adsorption of the fluorocarbons on Ru(0001), with a quarter layer of O in hcp hollows (2×2)", "what_changes": "the carbon frame", "about": "These values are gathered from the members' own records, and the series may have further members that aren't given here. A pair of members is compared in the methods that have both. The methods disagree on it if two put it in opposite orders, each by more than any stated margin, and it's otherwise too close to tell if one is within that margin. Signs are counted likewise. A percentage is null where the mean size is within the margin. Agreement between methods doesn't show that they're right.", "quantities": [{"quantity": "adsorption energy, in eV", "methods_and_checks": ["Plane-wave PAW DFT, with one adsorbate in a periodic slab's cell. A learned potential proposed the poses, r²SCAN+rVV10 relaxed the best, and the other functionals took its lowest structure, which they relaxed again on metals and left as it was elsewhere, so another form may be lower in them. Each value is for the lowest structure found in which the adsorbate stays whole, counted from the clean slab and the free adsorbate, and is negative for binding. A member that reacted in every start, or in effect in its lowest structure, is missing. Reactions weren't searched for and no barrier was calculated, so a member with no remark on a lower product may be only metastable too. Members can also differ in their cell, as each one's coverage shows, and unlike surfaces in their slab's thickness and in how fully they're ended."], "members": [{"member": "CF4", "note": "1.0 per nm²; F partly bonded to the surface's Ru at 2.69 Å; its class is unchecked against measurements", "r²SCAN+rVV10": -0.32, "rev-vdW-DF2": -0.19, "vdW-DF2": -0.21}, {"member": "C4F6", "note": "1.0 per nm²; C bonded to the surface's Ru at 2.10 Å, with 1 Ru–O bond of the slab opened; the search also met a lower product of a reaction, at -3.12 eV in r²SCAN+rVV10; its class is unchecked against measurements", "r²SCAN+rVV10": -2.32, "rev-vdW-DF2": -1.81, "vdW-DF2": -0.74}, {"member": "C4F8", "note": "1.0 per nm²; F partly bonded to the surface's Ru at 2.63 Å; its class is unchecked against measurements", "r²SCAN+rVV10": -0.53, "rev-vdW-DF2": -0.33, "vdW-DF2": -0.36}], "agreement": {"margin": 0.05, "all methods": {"on_each_member's_sign": {"agree": 3, "disagree": 0}, "on_each_pair's_order": {"agree": 3, "disagree": 0}}, "rev-vdW-DF2 against r²SCAN+rVV10": {"on_each_member's_sign": {"agree": 3, "disagree": 0}, "on_each_pair's_order": {"agree": 3, "disagree": 0}, "mean_difference": 0.28, "mean_absolute_difference_as_percent_of_the_mean_size": 26.5, "mean_absolute_difference_in_changes_between_members_as_percent_of_their_mean_size": 19.0}, "vdW-DF2 against r²SCAN+rVV10": {"on_each_member's_sign": {"agree": 3, "disagree": 0}, "on_each_pair's_order": {"agree": 3, "disagree": 0}, "mean_difference": 0.62, "mean_absolute_difference_as_percent_of_the_mean_size": 58.7, "mean_absolute_difference_in_changes_between_members_as_percent_of_their_mean_size": 73.5}}}]}